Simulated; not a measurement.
{"formula": "Cs2CaP2O6", "space_group": "R-3m", "property": "orbital make-up of the electronic states", "method": {"name": "r²SCAN, with Löwdin's projections of the states", "program": "our DFT code", "known_error": "In our tests on 61 crystals, our DFT code and VASP agreed within 0.05 eV on a centre and 1 point on a share nine times in ten, but another choice of orbitals often changes a share by 10 to 60% of itself, and typically moves a centre by 0.1 eV, or by 0.3 for an early metal's d and 0.7 for a metal's p."}, "notes": ["Our DFT code projects the states on free atoms' orbitals, made orthogonal by Löwdin's method, and our own script averages over energy, so counts and shares are approximate.", "A shell's centre is the mean energy of the middle 80% of its filled states, over all its element's atoms, and its marks are the means around their 10% and 90% points. Its count includes its share of the bonds, so a formally empty shell has one too.", "What a shell has below the lowest energy that is counted, as in the 2s bands of N, O and F, is left out, so its count can be short.", "Energies are from the valence-band top, and states are counted down to −12 eV, or −17 for Cs 5p. A shell may have gaps between its marks, so its centre is a mean and needn't be a level. Weight in a distant band can pull a mark far out, and the centre too.", "The shares of the highest filled and the lowest empty state are means over any states that are degenerate with them. Those within 0.3 eV can differ, since a flatter band nearby can outweigh that state.", "The rest of the states lies in shells that aren't named, such as most elements' outer s, or in no orbital, as between the atoms. At the lowest empty state it is so large that the named shells are a poor description. Most metals' empty p shells aren't projected on, so their neighbours' counts and shares take in part of that weight.", "The empty d shell of Ca is projected on for the shares, and not for the counts.", "The empty d shell of Cs isn't projected on, so the other atoms' shares take in part of that weight.", "The d shell of Ca is wide enough to take in part of the neighbours' states, so its weight in the filled states can be too high.", "These states are calculated without spin–orbit coupling, which would split Cs 5p.", "The remaining notes are on the crystal's structure and ground state.", "The gap in r²SCAN is typically 20 to 30% too narrow, by our tests."], "values": {"filled_shells": {"Cs 5p": {"electrons_per_atom": 5.9, "centre_eV": -6.6, "lower_mark_eV": -7.2, "upper_mark_eV": -4.8}, "P 3p": {"electrons_per_atom": 1.5, "centre_eV": -5.19, "lower_mark_eV": -8.7, "upper_mark_eV": -1.8}, "O 2p": {"electrons_per_atom": 5.1, "centre_eV": -2.78, "lower_mark_eV": -6.0, "upper_mark_eV": -0.8}}, "shares_within_0.3_eV_of_the_valence_band_top_percent": {"O 2p": 69, "P 3p": 10, "Ca 3d": 3, "the rest": 18}, "shares_within_0.3_eV_of_the_conduction_band_bottom_percent": {"Ca 3d": 31, "P 3p": 26, "O 2p": 8, "the rest": 36}, "shares_of_the_highest_filled_state_percent": {"O 2p": 72, "P 3p": 11, "the rest": 17}, "shares_of_the_lowest_empty_state_percent": {"Ca 3d": 33, "P 3p": 10, "O 2p": 1, "the rest": 56}}, "structure": {"cell": {"a": 6.045, "c": 17.112}, "sites": [["Cs", "6c", 0, 0, 0.2274], ["Ca", "3a", 0, 0, 0], ["P", "6c", 0, 0, 0.435], ["O", "18h", 0.1407, 0.8593, 0.5907]], "relaxed_in": "r²SCAN", "starting_structure": "a guess, made by putting other elements into another crystal's structure, and relaxing or resizing it with learned potentials"}, "ground_state": {"method": "r²SCAN", "program": "our DFT code", "energy_above_hull_meV_per_atom": 9, "magnetic_order": "none"}, "notes_on_the_results": {"notes": ["The highest energy at which Cs 5p holds most of the states is −6.08 eV, and the next band begins 0.45 eV above that."]}, "run_times": {"this_property": ["Our DFT code, r²SCAN single point with density of states, 2 runs (11 atoms, 5×5×5 k-mesh, 11×11×11 k-mesh for the density of states): 15 to 23 s each on 16 vCPUs (Intel Xeon).", "Of these, the runs added for the analysis of the shells (methods run: r²SCAN) used 6.1 vCPU-minutes.", "Of these, the runs added for the analysis of the band edges (methods run: r²SCAN) used 4.0 vCPU-minutes.", "A calculation may also rest on runs that weren't added for it."]}}